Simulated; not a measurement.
{"series": "Adsorption of the methylchlorosilanes on a free monolayer of WSe₂", "what_changes": "the number of Cl", "about": "These values are gathered from the members' own records, and the series may have further members that aren't given here. A pair of members is compared in the methods that have both. The methods disagree on it if two put it in opposite orders, each by more than any stated margin, and it's otherwise too close to tell if one is within that margin. Signs are counted likewise. A percentage is null where the mean size is within the margin. Agreement between methods doesn't show that they're right.", "quantities": [{"quantity": "adsorption energy, in eV", "methods_and_checks": ["Plane-wave PAW DFT, with one adsorbate in a periodic slab's cell. A learned potential proposed the poses, r²SCAN+rVV10 relaxed the best, and the other functionals took its lowest structure, which they relaxed again on metals and left as it was elsewhere, so another form may be lower in them. Each value is for the lowest structure found in which the adsorbate stays whole, counted from the clean slab and the free adsorbate, and is negative for binding. A member that reacted in every start, or in effect in its lowest structure, is missing. Reactions weren't searched for and no barrier was calculated, so a member with no remark on a lower product may be only metastable too. Members can also differ in their cell, as each one's coverage shows, and unlike surfaces in their slab's thickness and in how fully they're ended."], "members": [{"member": "SiMe4", "note": "0.7 per nm²; no bond to the surface; its class is unchecked against measurements", "r²SCAN+rVV10": -0.35, "rev-vdW-DF2": -0.33, "RPBE-D3": -0.46, "HSE06-D3": -0.58, "ωB97M-V": -0.43}, {"member": "SiMe3Cl", "note": "0.7 per nm²; no bond to the surface; its class is unchecked against measurements", "r²SCAN+rVV10": -0.37, "rev-vdW-DF2": -0.36, "RPBE-D3": -0.46, "HSE06-D3": -0.62, "ωB97M-V": -0.46}, {"member": "SiCl4", "note": "0.7 per nm²; no bond to the surface; its class is unchecked against measurements", "r²SCAN+rVV10": -0.38, "rev-vdW-DF2": -0.35, "RPBE-D3": -0.46, "HSE06-D3": -0.67, "ωB97M-V": -0.48}], "agreement": {"margin": 0.05, "all methods": {"on_each_member's_sign": {"agree": 3, "disagree": 0}, "on_each_pair's_order": {"agree": 0, "disagree": 0, "too_close_to_tell": 3}}, "rev-vdW-DF2 against r²SCAN+rVV10": {"on_each_member's_sign": {"agree": 3, "disagree": 0}, "on_each_pair's_order": {"agree": 0, "disagree": 0, "too_close_to_tell": 3}, "mean_difference": 0.02, "mean_absolute_difference_as_percent_of_the_mean_size": 5.5, "mean_absolute_difference_in_changes_between_members_as_percent_of_their_mean_size": null}, "RPBE-D3 against r²SCAN+rVV10": {"on_each_member's_sign": {"agree": 3, "disagree": 0}, "on_each_pair's_order": {"agree": 0, "disagree": 0, "too_close_to_tell": 3}, "mean_difference": -0.0933, "mean_absolute_difference_as_percent_of_the_mean_size": 25.5, "mean_absolute_difference_in_changes_between_members_as_percent_of_their_mean_size": null}, "HSE06-D3 against r²SCAN+rVV10": {"on_each_member's_sign": {"agree": 3, "disagree": 0}, "on_each_pair's_order": {"agree": 0, "disagree": 0, "too_close_to_tell": 3}, "mean_difference": -0.257, "mean_absolute_difference_as_percent_of_the_mean_size": 70.0, "mean_absolute_difference_in_changes_between_members_as_percent_of_their_mean_size": null}, "ωB97M-V against r²SCAN+rVV10": {"on_each_member's_sign": {"agree": 3, "disagree": 0}, "on_each_pair's_order": {"agree": 0, "disagree": 0, "too_close_to_tell": 3}, "mean_difference": -0.09, "mean_absolute_difference_as_percent_of_the_mean_size": 24.5, "mean_absolute_difference_in_changes_between_members_as_percent_of_their_mean_size": null}}}]}